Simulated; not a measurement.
{"formula": "Ag3Rh(PO4)2", "space_group": "C2/m", "property": "elastic stiffness", "method": {"name": "r²SCAN, from the stresses under small strains with the atoms relaxed, at 0 K", "program": "dft", "known_error": "In our tests of r²SCAN on semiconductors and insulators without moments, the bulk modulus was typically 6% from the measured one (167 crystals), and the shear modulus 4%, mostly too high (57)."}, "notes": ["The remaining notes are on the crystal's structure and ground state.", "r²SCAN puts Cu's and Ag's filled d levels too high, so such a compound's gap is typically 0.8 to 1.5 eV too narrow, and can close."], "caution": "Some of these results are doubtful; see the notes after them.", "structure": {"cell": {"a": 8.481, "b": 5.378, "c": 7.307, "beta": 93.42}, "sites": [["Ag", "2a", 0, 0, 0], ["Ag", "4i", 0.3262, 0, 0.826], ["Rh", "2c", 0, 0, 0.5], ["P", "4i", 0.3409, 0, 0.3074], ["O", "4i", 0.238, 0, 0.4714], ["O", "4i", 0.2447, 0, 0.1229], ["O", "8j", 0.0481, 0.2673, 0.6936]], "relaxed_in": "r²SCAN", "starting_structure": "a guess, made by putting other elements into another crystal's structure, and relaxing or resizing it with learned potentials"}, "values": {"bulk_modulus_GPa": null, "shear_modulus_GPa": null, "young_modulus_GPa": null, "poisson_ratio": null, "elastically_stable": null, "elastic_constants_GPa": null, "density_g_per_cm3": 6.15}, "ground_state": {"method": "r²SCAN", "program": "dft", "energy_above_hull_meV_per_atom": 2, "magnetic_order": "none"}, "notes_on_the_results": {"notes": ["A strain of about 1% moves atoms by up to 0.29 Å, and that cell ends about 3 meV per atom below the relaxed crystal. So the crystal is unstable, or only a small barrier keeps it from a lower structure, and there are no reliable elastic constants. Atoms of the site O3, counting that element's sites in the structure's order, move furthest, one of them roughly along [1−11], under the strain ε₅ = −1.5%, ε₆ = +1.5% (x along a and y in the plane of a and b).", "A linear fit to the stresses all the same gives, in GPa, C₁₁ = 175, C₁₂ = 67.7, C₁₃ = 99.1, C₂₂ = 233, C₂₃ = 95.3, C₃₃ = 148, C₄₄ = 20.7, C₅₅ = 18.2, C₆₆ = −34.1, C₁₅ = 9.8, C₂₅ = 8.5, C₃₅ = 8.4, C₄₆ = 27.1 (atoms relaxed under strains of about 1%, x along a and y in the plane of a and b). By those the crystal would be mechanically unstable, but such a fit can't show that it is. These numbers may be far off, and don't count as results.", "That fit includes the lower structure's stress, so its numbers aren't this crystal's."]}, "run_times": {"this_property": ["r²SCAN relaxation in a fixed cell for the elastic constants, 8 runs (14 atoms, 120 k-points): from 9 s (5 steps) to 28 s (8 steps) on 16 vCPUs (AMD EPYC), summing to 2.4 min."]}}